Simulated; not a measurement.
{"formula": "BaAl2P2", "space_group": "P2_1/m", "property": "elastic stiffness", "method": {"name": "r²SCAN, from the stresses under strains of about 1% with the atoms relaxed, at 0 K", "program": "dft", "known_error": "In our tests of r²SCAN on semiconductors and insulators without moments, the bulk modulus was typically 6% from the measured one (167 crystals), and the shear modulus 4%, mostly too high (57). The strained cells have tetrahedra with Blöchl's correction."}, "notes": ["The constants are the independent ones, in Voigt's notation, with x along a and y in the plane of a and b.", "The first three moduli are a polycrystal's, as Hill's means of Reuss's and Voigt's bounds, and they give the sound speeds and the Debye temperature. The hydrostatic bulk modulus is a single crystal's, in the limit of zero pressure. The minimum conductivity is Cahill's estimate of what vibrations alone would carry in the same solid fully disordered, at high temperature, and isn't the crystal's.", "An elastically stable crystal can still have unstable vibrations."], "caution": "The crystal's structure or ground state is in some doubt; see the notes after the results.", "structure": {"cell": {"a": 9.715, "b": 3.968, "c": 12.589, "beta": 92.52}, "sites": [["Ba", "2e", 0.0545, 0.25, 0.3447], ["Ba", "2e", 0.6502, 0.25, 0.9042], ["Al", "2e", 0.0503, 0.25, 0.9078], ["Al", "2e", 0.262, 0.25, 0.7788], ["Al", "2e", 0.4663, 0.25, 0.3409], ["Al", "2e", 0.6796, 0.25, 0.4652], ["P", "2e", 0.0982, 0.25, 0.0973], ["P", "2e", 0.193, 0.25, 0.59], ["P", "2e", 0.5975, 0.25, 0.1764], ["P", "2e", 0.6803, 0.25, 0.656]], "relaxed_in": "r²SCAN", "starting_structure": "a guess, made by putting other elements into another crystal's structure, and relaxing or resizing it with learned potentials"}, "values": {"bulk_modulus_GPa": 54.3, "shear_modulus_GPa": 34.5, "young_modulus_GPa": 85.3, "poisson_ratio": 0.24, "elastically_stable": true, "elastic_constants_GPa": {"C11": 88.9, "C12": 43.7, "C13": 30.6, "C22": 120, "C23": 15.1, "C33": 109, "C44": 23.0, "C55": 28.2, "C66": 58.8, "C15": -1.9, "C25": -0.2, "C35": -14.1, "C46": 0.6}, "density_g_per_cm3": 3.47, "hydrostatic_bulk_modulus_GPa": 53.5, "bulk_modulus_bounds_GPa": [53.5, 55.2], "shear_modulus_bounds_GPa": [31.7, 37.2], "universal_anisotropy_index": 0.91, "bulk_over_shear_modulus": 1.58, "young_moduli_along_x_y_z_GPa": [67.0, 98.5, 92.0], "linear_compressibilities_along_x_y_z_per_TPa": [6.33, 5.13, 7.21], "longitudinal_sound_speed_km_per_s": 5.38, "transverse_sound_speed_km_per_s": 3.15, "mean_sound_speed_km_per_s": 3.49, "debye_temperature_K": 359, "minimum_lattice_thermal_conductivity_W_per_m_K": 0.78}, "ground_state": {"method": "r²SCAN", "program": "dft", "energy_above_hull_meV_per_atom": 55, "magnetic_order": "none"}, "notes_on_the_results": {"notes": ["The remaining notes are on the crystal's structure and ground state.", "Another structure of this formula, one built by analogy with a form of BaGa₂P₂, in space group P2_1/c, lies 36 meV per atom below the crystal.", "In r²SCAN, a gap as narrow as this crystal's is often half the real one, or less."]}, "run_times": {"this_property": ["r²SCAN relaxation in a fixed cell for the elastic constants, 9 runs (20 atoms, 714 k-points): from 43 s (3 steps) to 2.1 min (7 steps) on 16 vCPUs (AMD EPYC), summing to 12 min.", "r²SCAN single point for the elastic constants (20 atoms, 714 k-points): 29 s on 16 vCPUs (AMD EPYC).", "Together these used 3.3 vCPU-hours."]}}